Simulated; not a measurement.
{"film": "amorphous In–Ga oxide (In:Ga = 3:1)", "defect": "an added H₂ molecule", "series": "H₂ molecules in amorphous In–Ga oxide (In:Ga = 3:1), from site to site", "method": "Plane-wave PAW DFT in our DFT code, at the one k-point (¼, ¼, ¼) and at the film's own fixed lattice. r²SCAN found the structures, with the middle of a smooth cutoff at 330 eV in the searches and then at 540 eV. HSE06, DD-PBE0 and HISS are single points at those structures, at 510 eV. DD-PBE0 has 1/ε∞ = 0.255 of exact exchange, by the film's calculated ε∞, and HISS is a double range-separated hybrid. An even number of electrons was relaxed without spin, and then tested for a lower magnetic state in r²SCAN, but in the hybrids only at saddles with a narrow gap. \"HSE06, relaxed\" is no single point, but has each structure converged again in HSE06. At each charge DFT relaxed starting structures about the site, and for a full shell that stayed there a learned potential proposed more. The lowest form at the site was taken, which needn't be the lowest in the cell. Where hops were searched, it then settled, step by step, into any lower minimum that it reaches with its electrons kept, either over less than 0.2 eV or, if that minimum is no hop away, by a way no higher than its lowest hop. Values are for the settled form unless they say otherwise. Only intact H₂ was searched, and a split pair may lie lower. Its turning is treated as a harmonic vibration, which is crude in a wide void. A hop moves an O or H by over 1.5 Å to another site, or changes what an H is bonded to. It keeps any trapped electrons at every minimum and saddle on its way, and in r²SCAN has a barrier back of at least 0.15 eV. Its barrier is r²SCAN's highest saddle over the start, with no zero-point energy or correction for images. Where it has several, those within 0.1 eV of that one were tested too, and some lower ones, as where its prefactor is large. Its rate adds the waiting time over any of them that lengthens the wait by a quarter or more in some method. An untested one may still be the slowest. A rate is along that one way, and counts no time in any minimum but the start. A hop's end may fall further. A single hop may be undone, so these aren't the activation energies of diffusion. Climbing-image nudged elastic bands (NEBs) ran towards the likeliest neighbouring minima. A saddle was sought at each hump, and any that converged was relaxed down both sides, until saddles, or NEBs with no hump, joined the two ends, or a few rounds had run. The lowest hops found are given, with each sort of end in turn. Rates are from harmonic transition-state theory with quantum modes and no thermal expansion, times Skodje and Truhlar's tunnelling factor for a parabolic barrier. A prefactor is one saddle's rate divided by exp(−barrier/kT), so it includes the zero-point energy, which the barrier leaves out. Every method's rate has r²SCAN's prefactor, in which any other mode within 15 cm⁻¹ of zero counts as 15. The modes are the whole cell's, at the lower cutoff. Structures and charges are r²SCAN's. In, Ga and Zn count as bonded to O within 2.65, 2.35 and 2.5 Å, and to H within 2.45, 2.2 and 2.25. A bond to O is broken or made if it passes that by 0.15 Å on both sides. Coordinates are in Å from the O, the vacant site, the H or the middle of two H.", "film's_making": "The film is modelled by 8 cubic, periodic and stoichiometric cells of 180 atoms, with no surface and no hydrogen of their own. A learned potential cooled each from a melt, at 10 K/ps from 1,900 to 700 K, at no pressure. r²SCAN relaxed the cells to zero pressure, though a cube keeps a shear stress of about 1 GPa, and aged them: it put a vacancy (neutral, and +2) or a proton at each O, or a hydride beside each metal atom, relaxed, undid that and relaxed again, and kept any form that was over 0.04 eV lower with no O–O or metal–metal bond. A wider search can still find lower ones. A sputtered or ALD film isn't made so, and its structure may differ.", "known_errors": "At 34 sites r²SCAN's search was repeated with twice the effort and another seed. Of their 50 lowest barriers, 37 stayed within 0.05 eV. The rest moved by a median of 24%, and three several-fold, mostly as the defect began in another form. At the full cutoff and with opposite finite differences, 12 hops' r²SCAN prefactors moved by 0.08 of a decade (root mean square; 20%), but the harmonic approximation itself wasn't tested. Converged again in cells eight times as large, in r²SCAN at the lower cutoff, 61 barriers moved by 0.10 eV (root mean square; 12% of their mean), and most where the defect rearranges the film widely. Nine more had saddles whose filled level lay over r²SCAN's conduction edge or within 0.3 eV of it, and at least four of those ionised. Even with their electrons kept at the defect, the nine fell by 25% on average (17% in HSE06 at those structures), and two by over 75%. At the same structures, 31 r²SCAN barriers differed in VASP by 0.05 eV (root mean square; 6%). Against the RPA at the same structures, 36 barriers of defects with H were on average 12% lower in r²SCAN, and 7 to 8% in HSE06 and DD-PBE0, while HISS's scattered by 12%. For 24 of bare vacancies, the root mean square difference was 5% in HSE06 and DD-PBE0, 10% in r²SCAN and 14% in HISS.", "lab_check": "We found no measured barrier or rate that is known to be this defect's, so these values are unchecked. Models of films' anneals and transistors' drift that were built on like calculations have missed their tests against measurements.", "cell": {"atoms": "In54 Ga18 O108", "side_Å": 13.36, "film's_density_g/cm³": 6.51}, "site": "cell 2, site 149, an O that was chosen beside its cell's widest void", "charges": [{"charge": "0", "start": {"hydrogen_is": "H₂", "hydrogen": [{"nearest_O_Å": 2.256, "other_H_Å": 0.745, "Bader_charge_e": -0.01}, {"nearest_O_Å": 2.363, "other_H_Å": 0.745, "Bader_charge_e": -0.01}]}, "search": "33 relaxations at neighbouring places, 23 NEBs and 29 saddles", "ionising": "It can give electrons to the conduction band, as it becomes two hydroxyls. In r²SCAN the lowest such way found has its top 1.35 eV over the start. That is only an upper bound, and has no rate, since the band lies well over its true edge at this k-point.", "hops": [{"hop": "H₂ moves to another place", "saddles_on_the_way": 1, "H_moves_Å": [2.96, 2.98], "film's_change": {"furthest_move": "O by 0.47 Å"}, "saddle": {"its_unstable_mode_moves_most": "H", "hydrogen": [{"nearest_O_Å": 2.087, "its_metals": "In at 2.32 Å (5 O)", "other_H_Å": 0.749, "Bader_charge_e": -0.05}, {"nearest_O_Å": 1.966, "other_H_Å": 0.749, "Bader_charge_e": 0.03}], "atoms_within_3.5_Å_of_the_moving_H_xyz": "H 0.00 0.00 0.00; H 0.17 -0.63 0.37; O -0.76 1.78 0.79; O 0.40 0.70 -2.10; In -0.56 -1.15 -1.94; O 0.42 -1.50 2.12; O 0.88 -2.33 -1.06; In 0.41 1.22 2.47; In -0.28 2.59 -1.05; O -2.59 -0.85 0.92; In -2.69 1.24 1.35; In 0.65 -3.28 0.76; O 2.40 1.95 1.58", "imaginary_wavenumber_cm⁻¹": 307}, "end": {"hydrogen_is": "H₂", "hydrogen": [{"nearest_O_Å": 2.137, "its_metals": "In at 2.09 Å (5 O)", "other_H_Å": 0.765, "Bader_charge_e": -0.02}, {"nearest_O_Å": 1.916, "its_metals": "In at 2.21 Å (5 O)", "other_H_Å": 0.765, "Bader_charge_e": 0.03}]}, "end_over_the_start_eV": {"r²SCAN": 0.27, "HSE06": 0.25, "DD-PBE0": 0.25, "HISS": 0.21, "HSE06, relaxed": 0.26}, "barrier_eV": {"r²SCAN": 0.53, "HSE06": 0.52, "DD-PBE0": 0.52, "HISS": 0.53, "HSE06, relaxed": 0.59}, "barrier's_range_across_methods": {"eV": 0.07, "percent_of_their_mean": 13}, "zero-point_change_eV": 0.02, "rates": {"100 °C": {"prefactor_THz": 1.2, "log10_of_the_rate_per_second": {"r²SCAN": 5.0, "HSE06": 5.1, "DD-PBE0": 5.1, "HISS": 4.9, "HSE06, relaxed": 4.1}, "range_in_decades": 1.0, "H's_rate_over_D's": 1.3}, "250 °C": {"prefactor_THz": 1.4, "log10_of_the_rate_per_second": {"r²SCAN": 7.0, "HSE06": 7.2, "DD-PBE0": 7.2, "HISS": 7.0, "HSE06, relaxed": 6.5}, "range_in_decades": 0.7, "H's_rate_over_D's": 1.3}, "400 °C": {"prefactor_THz": 1.4, "log10_of_the_rate_per_second": {"r²SCAN": 8.2, "HSE06": 8.3, "DD-PBE0": 8.3, "HISS": 8.2, "HSE06, relaxed": 7.7}, "range_in_decades": 0.5, "H's_rate_over_D's": 1.3}}}, {"hop": "from H₂ to one H on metal and a hydroxyl", "saddles_on_the_way": 1, "H_moves_Å": [1.52, 1.09], "film's_change": {"furthest_move": "In by 0.57 Å", "move_over_0.5_Å": "1 In", "bonds_broken": "2 In–O"}, "saddle": {"its_unstable_mode_moves_most": "H", "hydrogen": [{"nearest_O_Å": 1.327, "next_O_Å": 2.89, "between_those_O_Å": 3.58, "nearest_O's_metals": "In at 2.14 Å (5 O), In at 2.19 Å (6 O), In at 2.24 Å (6 O)", "its_metals": "In at 2.27 Å (4 O)", "other_H_Å": 0.91, "Bader_charge_e": 0.34}, {"nearest_O_Å": 2.232, "its_metals": "In at 2.04 Å (4 O)", "other_H_Å": 0.91, "Bader_charge_e": -0.34}], "atoms_within_3.5_Å_of_the_moving_H_xyz": "H 0.00 0.00 0.00; H -0.45 -0.78 -0.15; O 0.65 1.08 0.40; In -1.80 -0.38 1.33; In 1.49 0.26 2.25; O -2.83 0.54 -0.26; In 2.37 1.65 -0.75; O -0.43 -0.46 2.93; O 1.95 -1.71 1.69; O 2.02 -1.46 -1.94; O -1.76 -2.58 1.13; In 0.25 3.15 1.14; In -2.35 1.47 -2.05; O 3.41 0.25 0.53", "imaginary_wavenumber_cm⁻¹": 796}, "end": {"hydrogen_is": "one H on metal and a hydroxyl", "hydrogen": [{"nearest_O_Å": 0.992, "next_O_Å": 3.08, "between_those_O_Å": 3.74, "nearest_O's_metals": "In at 2.18 Å (5 O), In at 2.25 Å (6 O), In at 2.26 Å (6 O)", "other_H_Å": 1.38, "Bader_charge_e": 0.57}, {"nearest_O_Å": 2.305, "its_metals": "In at 1.80 Å (4 O)", "other_H_Å": 1.38, "Bader_charge_e": -0.41}]}, "end_over_the_start_eV": {"r²SCAN": 0.24, "HSE06": 0.05, "DD-PBE0": 0.05, "HISS": -0.03, "HSE06, relaxed": 0.12}, "barrier_eV": {"r²SCAN": 0.55, "HSE06": 0.46, "DD-PBE0": 0.46, "HISS": 0.46, "HSE06, relaxed": 0.54}, "barrier's_range_across_methods": {"eV": 0.09, "percent_of_their_mean": 19}, "zero-point_change_eV": 0.01, "rates": {"100 °C": {"prefactor_THz": 1.4, "log10_of_the_rate_per_second": {"r²SCAN": 4.7, "HSE06": 6.0, "DD-PBE0": 5.9, "HISS": 6.0, "HSE06, relaxed": 4.9}, "range_in_decades": 1.3, "H's_rate_over_D's": 2.6}, "250 °C": {"prefactor_THz": 0.83, "log10_of_the_rate_per_second": {"r²SCAN": 6.6, "HSE06": 7.5, "DD-PBE0": 7.5, "HISS": 7.5, "HSE06, relaxed": 6.7}, "range_in_decades": 0.9, "H's_rate_over_D's": 2.2}, "400 °C": {"prefactor_THz": 0.6, "log10_of_the_rate_per_second": {"r²SCAN": 7.7, "HSE06": 8.3, "DD-PBE0": 8.3, "HISS": 8.4, "HSE06, relaxed": 7.7}, "range_in_decades": 0.7, "H's_rate_over_D's": 2.0}}}, {"hop": "from H₂ to one H on metal and a hydroxyl", "saddles_on_the_way": 1, "H_moves_Å": [1.57, 2.17], "film's_change": {"furthest_move": "O by 0.81 Å", "move_over_0.5_Å": "2 O and 1 In", "bonds_broken": "2 In–O", "bonds_made": "1 In–O"}, "saddle": {"its_unstable_mode_moves_most": "H", "hydrogen": [{"nearest_O_Å": 2.21, "its_metals": "In at 1.98 Å (5 O)", "other_H_Å": 0.927, "Bader_charge_e": -0.34}, {"nearest_O_Å": 1.291, "next_O_Å": 2.86, "between_those_O_Å": 3.13, "nearest_O's_metals": "In at 2.11 Å (6 O), In at 2.18 Å (6 O), In at 2.21 Å (6 O)", "other_H_Å": 0.927, "Bader_charge_e": 0.35}], "atoms_within_3.5_Å_of_the_moving_H_xyz": "H 0.00 0.00 0.00; H 0.42 0.74 -0.38; O -0.39 -1.05 0.64; In -0.33 2.03 0.93; In 1.54 -1.38 1.43; In -0.18 -2.71 -0.75; O 0.08 -1.53 -2.41; O -1.56 2.41 -0.74; O -2.25 1.09 1.64; In -2.55 -1.22 1.07; O 2.10 -2.13 -0.58; O 0.86 1.42 2.60; O 1.74 2.78 0.11; O -3.33 -0.22 -0.61; O 3.21 -0.04 1.32", "imaginary_wavenumber_cm⁻¹": 768}, "end": {"hydrogen_is": "one H on metal and a hydroxyl", "hydrogen": [{"nearest_O_Å": 2.347, "its_metals": "In at 1.92 Å (5 O), In at 1.95 Å (5 O)", "other_H_Å": 1.887, "Bader_charge_e": -0.43}, {"nearest_O_Å": 0.97, "next_O_Å": 2.61, "between_those_O_Å": 3.53, "nearest_O's_metals": "In at 2.20 Å (5 O), In at 2.26 Å (6 O), In at 2.34 Å (5 O)", "other_H_Å": 1.887, "Bader_charge_e": 0.57}]}, "end_over_the_start_eV": {"r²SCAN": 0.22, "HSE06": -0.06, "DD-PBE0": -0.06, "HISS": -0.21, "HSE06, relaxed": -0.01}, "barrier_eV": {"r²SCAN": 0.61, "HSE06": 0.53, "DD-PBE0": 0.53, "HISS": 0.53, "HSE06, relaxed": 0.61}, "barrier's_range_across_methods": {"eV": 0.08, "percent_of_their_mean": 14}, "zero-point_change_eV": 0.01, "rates": {"100 °C": {"prefactor_THz": 1.2, "log10_of_the_rate_per_second": {"r²SCAN": 3.9, "HSE06": 4.9, "DD-PBE0": 4.9, "HISS": 4.9, "HSE06, relaxed": 3.8}, "range_in_decades": 1.1, "H's_rate_over_D's": 2.4}, "250 °C": {"prefactor_THz": 0.77, "log10_of_the_rate_per_second": {"r²SCAN": 6.0, "HSE06": 6.8, "DD-PBE0": 6.7, "HISS": 6.8, "HSE06, relaxed": 6.0}, "range_in_decades": 0.8, "H's_rate_over_D's": 2.2}, "400 °C": {"prefactor_THz": 0.57, "log10_of_the_rate_per_second": {"r²SCAN": 7.2, "HSE06": 7.8, "DD-PBE0": 7.8, "HISS": 7.8, "HSE06, relaxed": 7.2}, "range_in_decades": 0.6, "H's_rate_over_D's": 2.0}}}]}], "note_on_the_runs": "A run of rough relaxations has up to four, with the time of all and the steps of the longest.", "run_times": ["rough r²SCAN relaxations of a search, in our DFT code, 9 runs (182 atoms): 58 to 524 s each on 8 vCPUs (AMD EPYC, Intel Xeon).", "rough r²SCAN bands, with their saddles and descents, in our DFT code, 23 runs (182 atoms): 284 to 2,913 s each on 8 vCPUs (AMD EPYC, Intel Xeon).", "r²SCAN saddle search and single point, in our DFT code, 4 runs (182 atoms): 253 to 1,308 s each on 8 vCPUs (AMD EPYC, Intel Xeon).", "single points in HSE06, DD-PBE0, HISS, with the search for lower states, in our DFT code, 5 runs (182 atoms): 45 to 49 s each on one H100.", "HSE06 saddle search and single point, in our DFT code, 2 runs (182 atoms): 33 to 46 s each on one H100.", "r²SCAN relaxation and single point, in our DFT code, 3 runs (182 atoms): 196 to 286 s each on 8 vCPUs (AMD EPYC).", "HSE06 relaxation and single point, in our DFT code, 3 runs (182 atoms): 25 to 47 s each on one H100.", "the whole cell's rough r²SCAN force constants, by finite differences, in our DFT code, 4 runs (182 atoms): 222 to 249 s each on one H100.", "single points in HSE06, DD-PBE0, HISS, with the search for lower states, in our DFT code (182 atoms): 1,873 s on 16 vCPUs (Intel Xeon).", "HSE06 saddle search and single point, in our DFT code (182 atoms): 2,043 s on 16 vCPUs (Intel Xeon)."]}